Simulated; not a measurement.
{"reaction": "Pt(CH2CHCH2)2 + CH3C(O)OH → Pt(CH2CHCH2)(CH3C(O)O) + CH3CHCH2", "what": "Protolysis in the gas: the CH3C(O)O of CH3C(O)OH takes the place of CH2CHCH2 on Pt, and that leaves with its H.", "abbreviations": {"CH2CHCH2": "allyl", "CH3C(O)O": "acetate"}, "about": "One reaction of two uncharged molecules in the gas. The first is a precursor for atomic layer or chemical vapour deposition, a fragment of one or the product of its earlier exchanges, and the other a co-reactant, etchant, by-product or radical that it may meet. Such reactions run where doses overlap, and are only analogues of those on a surface. The reaction was listed by rule, so the same pair may react faster in another way, and its molecules may never have been made. Each is taken as a monomer, though some, such as BH3 and many of Al's, dimerise. Formulas show which atoms are joined, and no multiple bonds.", "method": {"program": "PySCF 2.15.1, in Gaussian basis sets with density fitting. Elements beyond Kr have scalar-relativistic core potentials, and lighter ones no relativity.", "search": "The learned potential OrbMol-v2 searched each molecule's shapes, conformers and spins. It sought the path from random guesses with the bonds half made, and by drawing the free molecules together, and followed each saddle down on both sides. Isomers of one complex are taken to interconvert freely.", "structures": "The lowest few forms of each molecule and the lowest path's saddles were relaxed in ωB97X-D3(BJ), in def2-TZVP with def2-SVP on C and H. So were that path's intermediates, and the reactants' complex and the deepest one where the potential binds them by over 34 kJ/mol, in one whole spin. That functional also gave the harmonic vibrations (by finite differences), the dipoles, the Mayer bond orders and the Hirshfeld charges, whose free atoms are spherical, spin-restricted Hartree–Fock ones.", "energies": "Single points on those structures in def2-TZVPD, with no counterpoise correction. ωB97M-V is the main method, and each molecule has the spin that is lowest in it. Open shells are unrestricted, and so is a singlet saddle, pair's complex or molecule with a partly filled d shell, where ωB97X-D3(BJ) finds that lower. Those states were tested for stability only in that functional, from which the others start. The d⁰ molecules of Cr, Ru and Os were tested too, unless a doubt says otherwise, but are taken as open shells only where all four functionals prefer that by 8 kJ/mol or more, since exact exchange favours it. Other singlet molecules are restricted and untested. r²SCAN has no exact exchange, and usually puts barriers too low. Spin–orbit coupling is left out, but for the levels of free O, OH and halogen atoms, which are from separate first-order PBE0 runs in our DFT code.", "CCSD(T)": "On restricted Hartree–Fock orbitals with a frozen core, in def2-TZVPP, plus MP2's change on going to def2-QZVPP. It isn't extrapolated to a complete basis. Transition metals' outer s and p shells, and the d shells of Ga to Br and In to I, are correlated in these valence bases with no counterpoise correction, which overbinds their saddles and complexes (by up to 26 kJ/mol, or 39%, in a few tests in MP2).", "thermal_terms": "Ideal gases at 1 bar, of rigid rotors with unscaled harmonic vibrations, each in one conformer. The entropy of modes under about 100 cm⁻¹ is damped by Grimme's formula. All the methods share these terms.", "rates": "Transition-state theory from the free reactants over each saddle, with Eckart's tunnelling. That is in series with their meeting, as hard spheres 5 Å across, and with the products' parting, by detailed balance with such a meeting (or for a single product, with its falling apart at kT/h). They're forward rates, in the limit of high pressure, with any complex in a steady state. An error of 10 kJ/mol changes one eightfold at 300 °C. The shared entropies' error can be tenfold too, and isn't in the spread."}, "known_errors": ["Against measurements on small molecules, ωB97M-V missed three of our five marks. Its reaction enthalpies are off by 7 kJ/mol on average (8%) in 27 cases with no transition metal, which passed, and by 20 (24%) in 14 with one, which missed. Its 16 rates of abstraction are off threefold on average, which passed. Its 12 other rates are off twentyfold, and their changes between like cases by 106%, which missed. The worst are its only two of transition metals: Ti(NMe2)4 with NH3 is ten million times too slow, for no known reason, and Fe(CO)4 with H2, which changes spin, 20,000 times too fast. Its 20 activation energies are off by 7 kJ/mol (42%), which missed. In that order CCSD(T), which lacks that Ti case, is off by 6%, 16%, elevenfold, eightfold and 21%. Four more cases have no calculated rate. Nearly all the rates are of silanes and germanes, and none is of Mo, W, Ru, Rh or Ir, nor of an exchange between centres, a silylation, an addition to an oxo or a transfer of O.", "In 47 random cases with a rate, most of them small, a separate search from other random starts gave one over ten times higher in 1 (2%), by 300,000 times, and over ten times lower in 2.", "DFT refines only the potential's lowest saddle for a stage, unless that fails. "], "molecules": {"Pt(CH2CHCH2)2": {"spin": "singlet", "reacting_bonds": ["Pt–C 2.11 Å, order 0.43; summed over that group's 3 donor atoms, 1.77"], "charges_e": ["Pt +0.27"], "dipole_D": 0.32, "symmetry_number": 2}, "CH3C(O)OH": {"spin": "singlet", "reacting_bonds": ["H–O 0.97 Å, order 0.95"], "dipole_D": 1.77, "symmetry_number": 1}, "Pt(CH2CHCH2)(CH3C(O)O)": {"spin": "singlet", "reacting_bonds": ["Pt–O 2.14 Å, order 0.41; summed over that group's 2 donor atoms, 0.82"], "charges_e": ["Pt +0.33"], "dipole_D": 1.18, "symmetry_number": 1}, "CH3CHCH2": {"spin": "singlet", "reacting_bonds": ["H–C 1.10 Å, order 0.96"], "dipole_D": 0.39, "symmetry_number": 1}}, "reaction_enthalpy_at_298_K_kJ_mol": {"ωB97M-V": -9.8, "PW6B95-D3(BJ)": -10.3, "PBE0-D3(BJ)": 1.0, "r²SCAN-D4": -10.9, "CCSD(T)": -7.1, "range": "11.9 kJ/mol, of values near zero", "signs": "too near zero to tell"}, "of_which_zero_point_kJ_mol": -2.2, "reaction_entropy_at_298_K_J_mol_K": 15.7, "ωB97M-V_reaction_free_energy_at_1_bar_kJ_mol": {"100 °C": -15.3, "200 °C": -16.3, "300 °C": -17.2, "400 °C": -18.0}, "paths": [{"whole_spin": "singlet", "tries": 176, "path": "The lowest that one search found. A lower one may exist.", "another_search": "Those tries were in two searches, and the other's path is 1.0 powers of ten slower at 300 °C in ωB97M-V.", "stages": [{"saddle_between": "the reactants' complex and the products' complex, by descents on the potential, whose saddle is like this one", "imaginary_mode_cm-1": "1281i", "enthalpy_over_the_free_reactants_at_298_K_kJ_mol": {"ωB97M-V": 54.5, "PW6B95-D3(BJ)": 56.6, "PBE0-D3(BJ)": 43.0, "r²SCAN-D4": 27.5, "range": "29.1 kJ/mol, 64% of their mean size", "signs": "agree"}, "of_which_zero_point_kJ_mol": -10.5, "entropy_at_298_K_J_mol_K": -167.3, "parting": ["Pt–C 2.14 Å, order 0.61; summed over that group's 3 donor atoms, 0.88", "H–O 1.18 Å, order 0.49"], "forming": ["Pt–O 2.13 Å, order 0.33; summed over that group's 2 donor atoms, 0.37", "H–C 1.47 Å, order 0.47"], "charge_on_the_first_reactants_atoms_e": 0.08, "structure_Å": "Pt 0.00 0.00 0.00; C 0.20 1.34 1.56; H 0.54 2.30 1.15; H 0.73 1.03 2.47; C -1.18 0.97 1.43; H -1.65 0.31 2.18; C -1.81 1.18 0.18; H -1.58 2.07 -0.41; H -2.79 0.72 0.00; C 1.99 -0.78 -0.10; H 2.65 -0.01 0.33; H 2.24 -1.06 -1.13; C 1.63 -1.85 0.77; H 1.60 -1.60 1.85; C 1.22 -3.14 0.41; H 1.11 -3.88 1.20; H 1.59 -3.52 -0.55; C -1.99 -2.57 -2.90; H -2.96 -2.97 -2.55; H -2.14 -1.73 -3.58; H -1.47 -3.38 -3.43; C -1.16 -2.17 -1.70; O -0.52 -1.09 -1.76; O -1.15 -2.99 -0.72; H -0.14 -2.94 -0.09"}], "lowest_complexes_found": [{"what": "the products' complex", "enthalpy_over_the_free_reactants_at_298_K_kJ_mol": {"ωB97M-V": -53.1, "PW6B95-D3(BJ)": -45.7, "PBE0-D3(BJ)": -48.3, "r²SCAN-D4": -63.2, "range": "17.5 kJ/mol, 33% of their mean size", "signs": "agree"}, "entropy_at_298_K_J_mol_K": -152.2, "parting": ["Pt–C 2.17 Å, order 0.59; summed over that group's 3 donor atoms, 1.12", "H–O 3.39 Å, order 0.00"], "forming": ["Pt–O 2.09 Å, order 0.45; summed over that group's 2 donor atoms, 0.57", "H–C 1.10 Å, order 0.96"], "charge_on_the_first_reactants_atoms_e": 0.4}]}], "rates": {"°C": [100, 200, 300, 400], "log10_rate_constant_cm3_per_molecule_and_s": {"ωB97M-V": [-22.4, -20.9, -19.8, -19.1], "PW6B95-D3(BJ)": [-22.7, -21.1, -20.0, -19.3], "PBE0-D3(BJ)": [-20.8, -19.6, -18.8, -18.2], "r²SCAN-D4": [-18.6, -17.9, -17.4, -17.0], "range": [4.1, 3.2, 2.6, 2.3]}, "ωB97M-V_log10_chance_per_collision": [-12.9, -11.4, -10.4, -9.7], "ωB97M-V_limited_at_300_°C_by": "a saddle", "ωB97M-V_tunnelling_factor_at_the_highest_saddle": [3.3, 2.0, 1.6, 1.4]}, "doubts": ["Some of these results are doubtful; see the notes after them."], "notes_on_the_results": {"doubts": ["On the potential the singlet saddle's descent towards the reactants stops in a strained form, about 38 kJ/mol over them. The way between the two wasn't sought, so the barrier may be higher."]}, "run_times": ["search over shapes, conformers and spins, with the learned potential OrbMol-v2, 4 runs (8 to 17 atoms): 22 to 99 s each on 4 vCPUs (AMD EPYC, Intel Xeon).", "ωB97X-D3(BJ) relaxations and vibrations, and single points in four functionals, in PySCF, 2 runs (16 to 17 atoms): 759 to 1,215 s each on 8 vCPUs (AMD EPYC).", "ωB97X-D3(BJ) relaxations and vibrations, and single points in four functionals, in PySCF, 2 runs (8 to 9 atoms): 117 to 142 s each on 4 vCPUs (AMD EPYC).", "search for a reaction's path, with the learned potential OrbMol-v2, 2 runs (25 atoms): 935 to 982 s each on 16 vCPUs (AMD EPYC).", "ωB97X-D3(BJ) saddle search and vibrations, and single points in four functionals, in PySCF, 2 runs (25 atoms): 1,739 to 3,042 s each on 8 vCPUs (AMD EPYC).", "ωB97X-D3(BJ) relaxation of a complex, its vibrations, and single points in four functionals, in PySCF, 2 runs (25 atoms): 3,292 to 3,427 s each on 8 vCPUs (AMD EPYC).", "CCSD(T) in a triple-zeta basis, and MP2 in that and a quadruple-zeta one, in PySCF, 2 runs (16 to 17 atoms): 2,247 to 5,629 s each on 32 vCPUs (Intel Xeon).", "CCSD(T) in a triple-zeta basis, and MP2 in that and a quadruple-zeta one, in PySCF (8 atoms): 94 s on 8 vCPUs (AMD EPYC).", "CCSD(T) in a triple-zeta basis, and MP2 in that and a quadruple-zeta one, in PySCF (9 atoms): 78 s on 4 vCPUs (Intel Xeon)."]}